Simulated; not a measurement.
{"material": "amorphous Ge₂₀As₁₀Se₇₀", "family": "chalcogenide glasses", "design": {"Ge": 20, "As": 10, "Sb": 0, "Si": 0, "Ga": 0, "chalcogens": {"Se": 100}}, "nominal_atomic_percent": {"Ge": 20, "As": 10, "Se": 70.0}, "method": "One small cell of this glass, which a learned potential quenched from the melt. r²SCAN-D3 in the DFT code relaxed the atoms without spin, in a cell whose volume the potential had set, and HSE06 was run on the result. A gap lies between a cell's highest filled and lowest empty levels at Γ. The gap without tail states leaves about four orbitals per hundred atoms out of each band. The formation energy is from the elements' crystals, with no correction. The quench is many orders of magnitude faster than any real melt's, and the glass has no hydrogen or pores, so a deposited film may be denser or lighter. This composition may crystallise or unmix when it is really melted. In tests r²SCAN-D3 lowered the potential's resting cells by 20 to 75 meV/atom, so the potential's structures are approximate.", "check_against_measurements": "None of these values has been checked against measurements.", "atoms_in_the_cell": {"As": 8, "Ge": 16, "Se": 56}, "shows_crystalline_order": false, "formation_energy_ev_per_atom": -0.131, "r2scan_gap_ev": 1.498, "r2scan_gap_without_tail_states_ev": 1.861, "hse06_gap_ev": 2.102, "hse06_gap_without_tail_states_ev": 2.454, "relaxation": {"converged": true, "steps": 11, "energy_change_ev": -1.083, "largest_force_left_ev_per_angstrom": 0.062}, "structure_from_the_learned_potential": {"cubic_cell_side_angstrom": 13.726, "positions_angstrom": {"As": [[10.917, 2.791, 9.946], [1.299, 3.406, 13.273], [4.387, 0.915, 9.315], [2.879, 10.863, 12.985], [7.764, 8.318, 1.223], [2.003, 3.134, 3.091], [5.161, 3.752, 1.989], [9.028, 12.477, 3.235]], "Ge": [[12.315, 9.651, 10.242], [8.754, 8.129, 11.343], [1.946, 9.507, 5.204], [4.135, 7.7, 0.457], [6.08, 3.938, 6.434], [7.048, 12.418, 8.997], [9.483, 9.426, 4.082], [2.193, 10.334, 1.589], [1.458, 8.459, 8.546], [9.577, 3.311, 6.449], [3.511, 6.229, 6.709], [11.51, 0.984, 4.291], [12.382, 9.338, 6.64], [9.736, 11.745, 11.29], [8.111, 5.166, 9.209], [2.554, 0.496, 11.848]], "Se": [[3.729, 2.414, 11.092], [9.46, 0.148, 12.358], [9.38, 11.923, 8.954], [9.543, 2.533, 1.677], [5.841, 10.017, 6.838], [7.706, 2.946, 5.033], [12.514, 11.051, 8.299], [3.325, 5.116, 2.703], [6.3, 0.187, 10.641], [6.284, 3.682, 8.792], [1.909, 8.009, 1.308], [7.466, 1.46, 1.414], [12.191, 4.412, 8.672], [8.639, 6.749, 13.302], [13.667, 13.725, 4.718], [0.427, 1.227, 12.592], [3.386, 10.665, 3.621], [4.926, 9.606, 13.007], [10.751, 7.854, 10.022], [11.145, 0.841, 1.904], [3.581, 1.954, 1.681], [3.742, 13.02, 13.551], [11.874, 11.087, 12.06], [0.143, 11.596, 1.584], [9.629, 1.688, 8.192], [3.934, 5.812, 12.686], [7.856, 13.187, 0.191], [2.607, 4.016, 7.104], [5.751, 7.279, 2.157], [2.67, 12.962, 9.849], [2.217, 7.164, 4.934], [0.13, 3.658, 1.634], [13.402, 9.903, 4.581], [13.351, 7.34, 7.512], [11.545, 3.227, 5.096], [10.046, 8.938, 6.335], [2.218, 10.396, 7.388], [9.337, 4.27, 11.057], [6.656, 13.531, 6.903], [0.498, 4.411, 9.895], [9.45, 5.545, 7.273], [5.61, 4.362, 13.386], [9.911, 13.314, 5.359], [4.973, 12.099, 6.121], [10.784, 10.892, 2.745], [9.118, 7.372, 2.978], [0.9, 13.602, 2.59], [7.085, 7.226, 9.869], [4.095, 2.721, 5.844], [7.519, 10.749, 4.044], [3.432, 7.185, 8.866], [5.756, 10.421, 9.141], [13.463, 4.831, 12.075], [5.745, 6.214, 5.886], [0.782, 8.891, 10.781], [8.078, 10.294, 12.128]]}}, "structure_relaxed_by_dft": {"cubic_cell_side_angstrom": 13.726, "positions_angstrom": {"As": [[10.912, 2.724, 10.007], [1.385, 3.287, 13.409], [4.183, 0.666, 9.42], [2.866, 10.993, 13.067], [7.928, 8.375, 1.163], [2.173, 3.41, 3.268], [5.308, 3.646, 2.004], [9.093, 12.552, 3.313]], "Ge": [[12.356, 9.798, 10.167], [8.9, 8.136, 11.355], [1.825, 9.518, 5.146], [4.162, 7.705, 0.29], [6.14, 3.93, 6.518], [6.932, 12.378, 9.023], [9.393, 9.444, 4.014], [2.211, 10.308, 1.591], [1.383, 8.517, 8.493], [9.653, 3.278, 6.489], [3.509, 6.264, 6.68], [11.587, 0.969, 4.303], [12.269, 9.391, 6.56], [9.632, 11.749, 11.16], [8.164, 5.113, 9.305], [2.432, 0.468, 12.003]], "Se": [[3.611, 2.317, 11.098], [9.177, 0.145, 12.122], [9.26, 11.89, 8.852], [9.418, 2.455, 1.631], [5.788, 10.127, 6.704], [7.772, 3.035, 5.058], [12.417, 11.12, 8.195], [3.718, 5.222, 2.783], [6.115, 0.044, 10.735], [6.424, 3.565, 8.83], [1.969, 7.975, 1.226], [7.358, 1.207, 1.363], [12.235, 4.441, 8.948], [8.939, 6.812, 13.342], [0.119, 0.158, 4.496], [0.323, 1.17, 12.793], [3.224, 10.805, 3.691], [4.677, 9.49, 12.518], [10.9, 7.906, 10.065], [11.174, 0.959, 1.891], [3.579, 1.915, 2.005], [3.802, 13.092, 13.646], [11.857, 11.366, 11.841], [0.085, 11.417, 1.437], [9.794, 1.627, 8.185], [3.954, 5.673, 12.745], [8.048, 12.997, 0.31], [2.742, 4.039, 7.133], [5.805, 7.476, 1.994], [2.402, 12.836, 10.079], [2.149, 7.159, 4.952], [0.301, 3.77, 1.753], [13.288, 9.943, 4.499], [13.204, 7.434, 7.543], [11.58, 3.22, 5.093], [9.95, 9.012, 6.28], [2.176, 10.41, 7.295], [9.279, 4.119, 11.13], [6.744, 13.493, 6.907], [0.518, 3.982, 10.032], [9.552, 5.479, 7.386], [5.749, 4.402, 13.463], [10.061, 13.311, 5.46], [4.94, 12.228, 6.09], [10.686, 10.863, 2.639], [8.979, 7.334, 3.074], [0.577, 13.59, 2.205], [7.252, 7.238, 9.843], [4.205, 2.728, 5.862], [7.487, 10.839, 3.943], [3.2, 7.083, 8.879], [5.528, 10.444, 9.002], [0.106, 4.917, 12.177], [5.798, 6.246, 6.075], [0.83, 9.093, 10.712], [8.033, 10.251, 12.053]]}}, "run_times": ["a learned potential's quench at 0.5 K/ps in LAMMPS, 4 melts to a run, 4 runs (400 atoms): 5,002 to 6,341 s each on 4 vCPUs (AMD EPYC).", "a learned potential's quench of 6 small cells in LAMMPS (80 atoms): 239 s on 4 vCPUs (AMD EPYC).", "r²SCAN-D3 relaxation, 6 runs (80 atoms): 155 to 652 s each on 16 vCPUs (AMD EPYC).", "r²SCAN-D3 single point, 6 runs (80 atoms): 11 to 17 s each on 16 vCPUs (AMD EPYC, Intel Xeon).", "HSE06 single point, 6 runs (80 atoms): 32 to 48 s each on 16 vCPUs (AMD EPYC)."]}